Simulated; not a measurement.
{"reaction": "TaF5 + SiH2I2 → TaF4I + SiH2FI", "what": "Exchange of ligands in the gas: F on Ta changes places with I on the Si of SiH2I2.", "about": "One reaction of two uncharged molecules in the gas. The first is a precursor for atomic layer or chemical vapour deposition, a fragment of one or the product of its earlier exchanges, and the other a co-reactant, etchant, by-product or radical that it may meet. Such reactions run where doses overlap, and are only analogues of those on a surface. The reaction was listed by rule, so the same pair may react faster in another way, and its molecules may never have been made. Each is taken as a monomer, though some, such as BH3 and many of Al's, dimerise. Formulas show which atoms are joined, and no multiple bonds.", "method": {"program": "PySCF 2.15.1, in Gaussian basis sets with density fitting. Elements beyond Kr have scalar-relativistic core potentials, and lighter ones no relativity.", "search": "The learned potential OrbMol-v2 searched each molecule's shapes, conformers and spins. It sought the path from random guesses with the bonds half made, and by drawing the free molecules together, and followed each saddle down on both sides. Isomers of one complex are taken to interconvert freely.", "structures": "The lowest few forms of each molecule and the lowest path's saddles were relaxed in ωB97X-D3(BJ), in def2-TZVP with def2-SVP on C and H. So were that path's intermediates, and the reactants' complex and the deepest one where the potential binds them by over 34 kJ/mol, in one whole spin. That functional also gave the harmonic vibrations (by finite differences), the dipoles, the Mayer bond orders and the Hirshfeld charges, whose free atoms are spherical, spin-restricted Hartree–Fock ones.", "energies": "Single points on those structures in def2-TZVPD, with no counterpoise correction. ωB97M-V is the main method, and each molecule has the spin that is lowest in it. Open shells are unrestricted, and so is a singlet saddle, pair's complex or molecule with a partly filled d shell, where ωB97X-D3(BJ) finds that lower. Those states were tested for stability only in that functional, from which the others start. The d⁰ molecules of Cr, Ru and Os were tested too, unless a doubt says otherwise, but are taken as open shells only where all four functionals prefer that by 8 kJ/mol or more, since exact exchange favours it. Other singlet molecules are restricted and untested. r²SCAN has no exact exchange, and usually puts barriers too low. Spin–orbit coupling is left out, but for the levels of free O, OH and halogen atoms, which are from separate first-order PBE0 runs in our DFT code.", "CCSD(T)": "On restricted Hartree–Fock orbitals with a frozen core, in def2-TZVPP, plus MP2's change on going to def2-QZVPP. It isn't extrapolated to a complete basis. Transition metals' outer s and p shells, and the d shells of Ga to Br and In to I, are correlated in these valence bases with no counterpoise correction, which overbinds their saddles and complexes (by up to 26 kJ/mol, or 39%, in a few tests in MP2).", "thermal_terms": "Ideal gases at 1 bar, of rigid rotors with unscaled harmonic vibrations, each in one conformer. The entropy of modes under about 100 cm⁻¹ is damped by Grimme's formula. All the methods share these terms.", "rates": "Transition-state theory from the free reactants over each saddle, with Eckart's tunnelling. That is in series with their meeting, as hard spheres 5 Å across, and with the products' parting, by detailed balance with such a meeting (or for a single product, with its falling apart at kT/h). They're forward rates, in the limit of high pressure, with any complex in a steady state. An error of 10 kJ/mol changes one eightfold at 300 °C. The shared entropies' error can be tenfold too, and isn't in the spread."}, "known_errors": ["Against measurements on small molecules, ωB97M-V missed three of our five marks. Its reaction enthalpies are off by 7 kJ/mol on average (8%) in 27 cases with no transition metal, which passed, and by 20 (24%) in 14 with one, which missed. Its 16 rates of abstraction are off threefold on average, which passed. Its 12 other rates are off twentyfold, and their changes between like cases by 106%, which missed. The worst are its only two of transition metals: Ti(NMe2)4 with NH3 is ten million times too slow, for no known reason, and Fe(CO)4 with H2, which changes spin, 20,000 times too fast. Its 20 activation energies are off by 7 kJ/mol (42%), which missed. In that order CCSD(T), which lacks that Ti case, is off by 6%, 16%, elevenfold, eightfold and 21%. Four more cases have no calculated rate. Nearly all the rates are of silanes and germanes, and none is of Mo, W, Ru, Rh or Ir, nor of an exchange between centres, a silylation, an addition to an oxo or a transfer of O.", "In 47 random cases with a rate, most of them small, a separate search from other random starts gave one over ten times higher in 1 (2%), by 300,000 times, and over ten times lower in 2.", "DFT refines only the potential's lowest saddle for a stage, unless that fails. "], "molecules": {"TaF5": {"spin": "singlet", "reacting_bonds": ["Ta–F 1.85 Å, order 1.07"], "charges_e": ["Ta +1.04"], "dipole_D": 0.01, "symmetry_number": 6}, "SiH2I2": {"spin": "singlet", "reacting_bonds": ["Si–I 2.41 Å, order 1.18"], "charges_e": ["Si +0.24"], "dipole_D": 0.84, "symmetry_number": 2}, "TaF4I": {"spin": "singlet", "reacting_bonds": ["Ta–I 2.60 Å, order 1.23"], "charges_e": ["Ta +0.86"], "dipole_D": 1.41, "symmetry_number": 2}, "SiH2FI": {"spin": "singlet", "reacting_bonds": ["Si–F 1.60 Å, order 1.11"], "charges_e": ["Si +0.39"], "dipole_D": 1.24, "symmetry_number": 1}}, "reaction_enthalpy_at_298_K_kJ_mol": {"ωB97M-V": -4.1, "PW6B95-D3(BJ)": -8.2, "PBE0-D3(BJ)": -1.4, "r²SCAN-D4": -6.2, "CCSD(T)": -7.8, "range": "6.8 kJ/mol, of values near zero", "signs": "too near zero to tell"}, "of_which_zero_point_kJ_mol": 1.2, "reaction_entropy_at_298_K_J_mol_K": 13.3, "ωB97M-V_reaction_free_energy_at_1_bar_kJ_mol": {"100 °C": -9.0, "200 °C": -10.3, "300 °C": -11.5, "400 °C": -12.7}, "paths": [{"whole_spin": "singlet", "tries": 192, "path": "The lowest found. A lower one may exist.", "stages": [{"saddle_between": "the reactants' complex and the products' complex, by descents in DFT", "imaginary_mode_cm-1": "138i", "enthalpy_over_the_free_reactants_at_298_K_kJ_mol": {"ωB97M-V": 38.4, "PW6B95-D3(BJ)": 34.4, "PBE0-D3(BJ)": 43.4, "r²SCAN-D4": 41.5, "CCSD(T)": 39.3, "range": "9.0 kJ/mol, 23% of their mean size", "signs": "agree"}, "of_which_zero_point_kJ_mol": 3.2, "entropy_at_298_K_J_mol_K": -172.3, "parting": ["Ta–F 2.11 Å, order 0.42", "Si–I 2.76 Å, order 0.60"], "forming": ["Ta–I 2.80 Å, order 0.68", "Si–F 1.83 Å, order 0.56"], "charge_on_the_first_reactants_atoms_e": -0.09, "structure_Å": "Ta 0.00 0.00 0.00; F -1.31 -0.88 -1.00; F 1.02 0.92 1.28; F 0.98 -1.55 0.23; F 0.80 0.80 -1.45; F -1.16 -0.57 1.66; I -4.29 1.69 3.14; Si -2.19 0.48 2.73; H -2.62 -0.79 3.34; H -1.11 1.19 3.43; I -1.93 1.98 0.42"}], "lowest_complexes_found": [{"what": "the products' complex", "enthalpy_over_the_free_reactants_at_298_K_kJ_mol": {"ωB97M-V": -38.2, "PW6B95-D3(BJ)": -39.0, "PBE0-D3(BJ)": -27.5, "r²SCAN-D4": -33.9, "range": "11.5 kJ/mol, 33% of their mean size", "signs": "agree"}, "entropy_at_298_K_J_mol_K": -155.6, "parting": ["Ta–F 2.29 Å, order 0.22", "Si–I 3.54 Å, order 0.06"], "forming": ["Ta–I 2.71 Å, order 1.01", "Si–F 1.66 Å, order 0.84"], "charge_on_the_first_reactants_atoms_e": -0.11}, {"what": "the reactants' complex", "enthalpy_over_the_free_reactants_at_298_K_kJ_mol": {"ωB97M-V": -29.4, "PW6B95-D3(BJ)": -30.4, "PBE0-D3(BJ)": -24.4, "r²SCAN-D4": -24.3, "range": "6.1 kJ/mol, 22% of their mean size", "signs": "agree"}, "entropy_at_298_K_J_mol_K": -154.0, "parting": ["Ta–F 1.90 Å, order 0.94", "Si–I 2.46 Å, order 1.00"], "forming": ["Ta–I 3.00 Å, order 0.35", "Si–F 2.91 Å, order 0.04"], "charge_on_the_first_reactants_atoms_e": -0.24}]}], "rates": {"°C": [100, 200, 300, 400], "log10_rate_constant_cm3_per_molecule_and_s": {"ωB97M-V": [-20.9, -19.6, -18.8, -18.1], "PW6B95-D3(BJ)": [-20.3, -19.2, -18.4, -17.8], "PBE0-D3(BJ)": [-21.6, -20.2, -19.2, -18.5], "r²SCAN-D4": [-21.3, -20.0, -19.0, -18.4], "CCSD(T)": [-21.0, -19.7, -18.8, -18.2], "range": [1.3, 1.0, 0.8, 0.7]}, "ωB97M-V_log10_chance_per_collision": [-11.1, -9.9, -9.1, -8.5], "ωB97M-V_limited_at_300_°C_by": "a saddle", "ωB97M-V_tunnelling_factor_at_the_highest_saddle": [1.0, 1.0, 1.0, 1.0]}, "run_times": ["search over shapes, conformers and spins, with the learned potential OrbMol-v2, 4 runs (5 to 6 atoms): 8 to 23 s each on 4 vCPUs (AMD EPYC, Intel Xeon).", "ωB97X-D3(BJ) relaxations and vibrations, and single points in four functionals, in PySCF, 2 runs (6 atoms): 149 to 387 s each on 8 vCPUs (AMD EPYC).", "ωB97X-D3(BJ) relaxations and vibrations, and single points in four functionals, in PySCF, 2 runs (5 atoms): 83 to 118 s each on 4 vCPUs (AMD EPYC, Intel Xeon).", "search for a reaction's path, with the learned potential OrbMol-v2, 2 runs (11 atoms): 198 to 232 s each on 16 vCPUs (AMD EPYC, Intel Xeon).", "ωB97X-D3(BJ) saddle search and vibrations, and single points in four functionals, in PySCF (11 atoms): 2,284 s on 16 vCPUs (AMD EPYC).", "ωB97X-D3(BJ) relaxation of a complex, its vibrations, and single points in four functionals, in PySCF, 2 runs (11 atoms): 982 to 1,018 s each on 16 vCPUs (AMD EPYC, Intel Xeon).", "CCSD(T) in a triple-zeta basis, and MP2 in that and a quadruple-zeta one, in PySCF (11 atoms): 3,602 s on 32 vCPUs (AMD EPYC).", "CCSD(T) in a triple-zeta basis, and MP2 in that and a quadruple-zeta one, in PySCF, 2 runs (5 to 6 atoms): 122 to 641 s each on 8 vCPUs (AMD EPYC).", "CCSD(T) in a triple-zeta basis, and MP2 in that and a quadruple-zeta one, in PySCF (6 atoms): 598 s on 16 vCPUs (Intel Xeon).", "CCSD(T) in a triple-zeta basis, and MP2 in that and a quadruple-zeta one, in PySCF (5 atoms): 98 s on 4 vCPUs (AMD EPYC)."]}